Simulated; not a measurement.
{"formula": "Li2ThBr6", "space_group": "P-31m", "property": "effective masses", "method": {"name": "r²SCAN+rVV10 without spin–orbit coupling or phonons, as the bare bands' conductivity masses, averaged over each edge's carriers at 300 K", "program": "The DFT code and BoltzTraP2 26.3.1"}, "notes": ["A carrier's mass is the harmonic mean over directions.", "The distance to the next band is the least at one k-point, among the states within 0.1 eV of the edge.", "A density-of-states mass gives the effective density of states at 300 K, and can lie under the conductivity mass where a band isn't parabolic.", "Values are capped at 50 mₑ. A heavier mass is only rough, and the interpolation's noise can make it far too light.", "In reality an actinide's 5f bands are much changed by spin–orbit coupling and by correlation, which are left out, so the figures for any edge that is made of them are only a rough guide.", "Coordinates of k are in the reciprocal axes of the conventional cell.", "The remaining notes are on the crystal's structure and ground state.", "The gap of a halide in r²SCAN+rVV10 is typically 25 to 35% too narrow, by our tests.", "With spin–orbit coupling a gap in r²SCAN+rVV10 is usually too narrow, so it needn't be nearer the real one than the gap without."], "caution": "Some of these results are doubtful; see the notes after them.", "structure": {"cell": {"a": 6.921, "c": 6.333}, "sites": [["Li", "2c", "1/3", "2/3", 0], ["Th", "1a", 0, 0, 0], ["Br", "6k", 0.3433, 0, 0.2465]], "relaxed_in": "r²SCAN+rVV10", "starting_structure": "a guess, made by putting other elements into another crystal's structure, and relaxing or resizing it with learned potentials"}, "values": {"electron_mass_mₑ": 34, "electron_masses_by_direction_mₑ": {"in the ab plane": "over 50", "along c": 19}, "electron_density_of_states_mass_mₑ": 17, "effective_density_of_conduction_states_at_300_K_per_cm3": 1.7e+21, "conduction_bottom_at": "near k = (0.33, 0.33, 0.38)", "distance_to_the_next_conduction_band_eV": 0.07, "hole_mass_mₑ": 2.7, "hole_masses_by_direction_mₑ": {"in the ab plane": 6.1, "along c": 1.3}, "hole_density_of_states_mass_mₑ": 5.0, "effective_density_of_valence_states_at_300_K_per_cm3": 2.8e+20, "valence_top_at": "Γ", "distance_to_the_next_valence_band_eV": 0.01}, "ground_state": {"method": "r²SCAN+rVV10", "program": "dft", "energy_above_hull_meV_per_atom": 22, "magnetic_order": "none"}, "notes_on_the_results": {"notes": ["Electrons, whose edge lies at a point near k = (0.33, 0.33, 0.38): 55 mₑ in the ab plane and 19.2 along c, with a harmonic mean of 33.9. Their density-of-states mass, with all bands and valleys, is 16.8 mₑ. At the edge's own wavevector, the next band lies 0.20 eV higher. Among the states within 0.1 eV of the edge, that vertical distance falls to about 0.07 eV.", "HSE06 puts the conduction bottom at M, so the electrons' masses may differ from these."], "on_the_method": {"known_error": "We have no test on bands as narrow as its electrons', whose masses depend strongly on the functional, and whose real carriers often hop as small polarons."}}, "run_times": {"this_property": ["r²SCAN+rVV10 single point with band energies, 2 runs (9 atoms, 4×4×4 k-mesh): 6 s (bands at 1 k-point) and 7 s (bands at 37 k-points) on 4 vCPUs (AMD EPYC).", "r²SCAN+rVV10 single point with band energies, 4 runs (9 atoms, 4×4×4 k-mesh): from 5 s (bands at 89 k-points) to 11 s (bands at 320 k-points) on 16 vCPUs (AMD EPYC), summing to 33 s.", "BoltzTraP2, band interpolation and Boltzmann transport (9 atoms, 14 bands, 293 irreducible k-points): 12 s on 4 vCPUs (AMD EPYC).", "Together these used 10 vCPU-minutes."]}}